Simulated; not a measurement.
{"title": "B dissolved in Mo₃Al, between its sites and at its vacancies", "series": ["B in intermetallic compounds, at vacancies", "B in intermetallic compounds, between the sites", "Light impurities in Mo₃Al, at Al vacancies", "Light impurities in Mo₃Al, at Mo vacancies", "Light impurities in Mo₃Al, between the sites"], "method": "Plane-wave PAW DFT in VASP 6.6.1, in a neutral periodic cell of the ideal crystal, of fixed size, with no spin–orbit coupling. The supercells have no spin, though PBEsol tested the guest's main structures for a moment. The learned potentials PET-MAD-S 1.6 and PET-OMat-S 1.0 proposed structures and shaped the optimiser's steps, and give none of the values. r²SCAN relaxed them with quicker settings: a coarse 2×2×2 k-mesh, a smearing of 0.2 eV, a cutoff of 400 eV, and softer PAW datasets, some with fewer semicore shells. Those also gave the guest's force constants, by central differences with the host held still. Its final energies are single points at 500 eV, with the recommended or harder datasets, on a 4×4×4 mesh in the coarse mesh's density (Harris's energy), extrapolated from a smearing of 0.1 eV to none. For those each structure was given any symmetry that it had within 0.1 Å, and stretched to those datasets' lattice, which was relaxed at 800 eV. r²SCAN+rVV10, PBEsol and RPBE gave single points at those structures on the coarse mesh, stretched to each one's own lattice (for r²SCAN+rVV10 only to first order, by the pressure), and take r²SCAN's correction for the mesh and its force constants. Each relaxed its own gases and elements.", "search": "Each potential relaxed the guest from starts all over the crystal and within 2.8 Å of each vacancy, and shook the lowest forms. Forms with a neighbour of another element in the vacancy, and the guest at that neighbour's site, were also sought. r²SCAN screened the unlike low ones by single points, and relaxed the likeliest. A lower form can be missed, and the guest meets no other defect or guest. Twenty random cases were searched again, harder and from another seed but with the same potentials. They gave no lower interstitial, and one trap that was 0.04 eV lower. ", "definitions": "A solution energy is that of putting one guest atom in the crystal, in the lowest form found, and is positive where that costs energy. It's static unless it has the zero-point energies, of the guest and the gas alone. At a vacancy the guest may take the empty site or lie beside it, and the removed atom joins its own pure element (face-centred cubic Al; body-centred cubic Mo), so those energies are lower in a crystal that is poor in that element, and the sites are not for one equilibrium. A binding energy is that gained when an interstitial guest meets a vacancy that is already there. A solubility is the guests per host atom in equilibrium with 1 bar of each named gas, for an ideal gas and guests that don't meet. Above about −2 it only says how far the guest's activity must fall for the solution to be dilute, and any compound that the guest forms with the host would cap it. Values at a temperature count the guest's own harmonic vibrations and its equivalent places, but not the host's vibrations, expansion, melting or changes of phase, which can be worth a decade or two. A relaxation volume is the defect's swelling of the crystal at a fixed shape: the rise in the cell's pressure times its volume, over the bulk modulus for an even scaling of the perfect crystal. A free crystal's can differ much where the crystal is anisotropic or its atoms shift under pressure, and a small one even in sign. The strain energy is roughly what the even swelling would release, and hasn't been taken off.", "known_errors": "We found no sound measurement for this sort of guest and host, so these values are unchecked. In tests, a still finer mesh moved solution and binding energies by up to 0.07 eV (6%) in eight cases, harder datasets at 600 eV by up to 0.04 eV (1%) in six, and a self-consistent density moved five solution energies by up to 0.03 eV (1%). Seventeen metals' vacancies were within 3% of a second program's. The fine mesh's own correction can be 0.6 eV (20 to 60%), so the other methods, which borrow it, aren't wholly independent. The cell's size wasn't tested. Relaxation volumes come from the coarse mesh, and were up to 12% off for five interstitials, and probably about 20% for copper's vacancy, though one doubtful test gave 50%.", "host": {"name": "Mo₃Al", "structure": "Cr₃Si type (A15)", "space_group": "Pm-3n (223)", "r²SCAN lattice constants, Å": [4.952, 4.952, 4.952], "r²SCAN bulk modulus, under a uniform stretch with no relaxation, GPa": 235, "supercell": "128 sites, about 14 Å or more from their images", "formation energy, eV per atom": {"r²SCAN": -0.26, "r²SCAN+rVV10": -0.25, "PBEsol": -0.24, "RPBE": -0.24}, "r²SCAN mean Bader charges, e": {"Mo": -0.4, "Al": 1.19}}, "forms": {"as an interstitial": {"solution energy, eV": {"from α-rhombohedral B": {"static": {"r²SCAN": 2.49, "r²SCAN+rVV10": 2.53, "PBEsol": 2.48, "RPBE": 2.3}}, "from B₂H₆, leaving H₂": {"static": {"r²SCAN": 2.61, "r²SCAN+rVV10": 2.57, "PBEsol": 2.54, "RPBE": 2.44}, "with zero-point energies": {"r²SCAN": 2.29, "r²SCAN+rVV10": 2.24, "PBEsol": 2.22, "RPBE": 2.12}}}, "agreement": "r²SCAN, r²SCAN+rVV10, PBEsol and RPBE put the static solution energy from α-rhombohedral B from 2.30 to 2.53 eV, a spread of 9% of r²SCAN's value.", "log₁₀ of the solubility in this form": {"under B₂H₆ and H₂": {"100 °C": {"r²SCAN": -27.0, "r²SCAN+rVV10": -26.4, "PBEsol": -26.1, "RPBE": -24.8}, "400 °C": {"r²SCAN": -12.4, "r²SCAN+rVV10": -12.1, "PBEsol": -11.9, "RPBE": -11.2}, "800 °C": {"r²SCAN": -5.5, "r²SCAN+rVV10": -5.3, "PBEsol": -5.3, "RPBE": -4.8}}}, "r²SCAN's lowest form": {"form": "The guest lies 1.52 Å from the nearest site, which is one of Mo.", "guest's nearest atoms' distances, Å": {"Mo": [1.94, 1.94, 2.39, 2.39, 2.39], "Al": [2.25, 2.25]}, "guest's Bader charge, e": -1.27, "guest's Bader volume, Å³": 10.5, "quanta of the guest's vibrations, meV": [49, 55, 124], "relaxation volume, Å³": 10.6, "strain energy of the fixed cell, eV": 0.04, "atoms around the guest (x y z from it, Å)": "Mo -1.58 -0.91 -0.66; Mo 1.58 0.66 0.91; Al -1.23 1.73 0.74; Al 1.23 -0.74 -1.73; Mo 1.20 -1.92 0.74; Mo -1.20 -0.74 1.92; Mo 0.00 1.69 -1.69; Mo 1.29 3.06 0.76; Mo -1.29 -0.76 -3.06"}}, "at the Al vacancy": {"lone vacancy's formation energy, eV": {"r²SCAN": 3.8, "r²SCAN+rVV10": 3.88, "PBEsol": 3.75, "RPBE": 3.52}, "solution energy, with the making of the vacancy, eV": {"from α-rhombohedral B": {"static": {"r²SCAN": 1.87, "r²SCAN+rVV10": 1.82, "PBEsol": 1.68, "RPBE": 1.77}}, "from B₂H₆, leaving H₂": {"static": {"r²SCAN": 1.99, "r²SCAN+rVV10": 1.86, "PBEsol": 1.74, "RPBE": 1.9}, "with zero-point energies": {"r²SCAN": 1.59, "r²SCAN+rVV10": 1.46, "PBEsol": 1.34, "RPBE": 1.52}}}, "binding energy, eV": {"static": {"r²SCAN": 4.42, "r²SCAN+rVV10": 4.59, "PBEsol": 4.55, "RPBE": 4.05}, "with zero-point energies": {"r²SCAN": 4.5, "r²SCAN+rVV10": 4.66, "PBEsol": 4.62, "RPBE": 4.12}}, "agreement": "r²SCAN, r²SCAN+rVV10, PBEsol and RPBE put the static binding energy from 4.05 to 4.59 eV, a spread of 12% of r²SCAN's value.", "log₁₀ of the vacancies per host atom that would trap half of the guests": {"100 °C": {"r²SCAN": -60.8, "r²SCAN+rVV10": -63.0, "PBEsol": -62.4, "RPBE": -55.7}, "400 °C": {"r²SCAN": -33.9, "r²SCAN+rVV10": -35.2, "PBEsol": -34.8, "RPBE": -31.1}, "800 °C": {"r²SCAN": -21.5, "r²SCAN+rVV10": -22.3, "PBEsol": -22.1, "RPBE": -19.8}}, "in r²SCAN": {"form": "The guest is on a site of Al, 0.0 Å from its centre.", "guest's nearest atoms' distances, Å": {"Mo": [2.7, 2.7, 2.7, 2.7, 2.7, 2.7, 2.7, 2.7, 2.7, 2.7, 2.7, 2.7]}, "guest's Bader charge, e": -0.84, "guest's Bader volume, Å³": 11.9, "quanta of the guest's vibrations, meV": [28, 28, 28], "relaxation volume, Å³": -7.2, "strain energy of the fixed cell, eV": 0.02, "atoms around the guest (x y z from it, Å)": "Mo 1.23 0.00 2.41; Mo -2.41 1.23 0.00; Mo 0.00 -2.41 -1.23; Mo -2.41 -1.23 0.00; Mo -1.23 0.00 2.41; Mo 0.00 -2.41 1.23; Mo 0.00 2.41 -1.23; Mo 1.23 0.00 -2.41; Mo 2.41 1.23 0.00; Mo 0.00 2.41 1.23; Mo 2.41 -1.23 0.00; Mo -1.23 0.00 -2.41"}}, "at the Mo vacancy": {"lone vacancy's formation energy, eV": {"r²SCAN": 3.36, "r²SCAN+rVV10": 3.47, "PBEsol": 3.35, "RPBE": 3.05}, "solution energy, with the making of the vacancy, eV": {"from α-rhombohedral B": {"static": {"r²SCAN": 2.6, "r²SCAN+rVV10": 2.59, "PBEsol": 2.49, "RPBE": 2.49}}, "from B₂H₆, leaving H₂": {"static": {"r²SCAN": 2.73, "r²SCAN+rVV10": 2.62, "PBEsol": 2.55, "RPBE": 2.62}, "with zero-point energies": {"r²SCAN": 2.33, "r²SCAN+rVV10": 2.22, "PBEsol": 2.16, "RPBE": 2.24}}}, "binding energy, eV": {"static": {"r²SCAN": 3.25, "r²SCAN+rVV10": 3.41, "PBEsol": 3.33, "RPBE": 2.87}, "with zero-point energies": {"r²SCAN": 3.32, "r²SCAN+rVV10": 3.48, "PBEsol": 3.41, "RPBE": 2.94}}, "agreement": "r²SCAN, r²SCAN+rVV10, PBEsol and RPBE put the static binding energy from 2.87 to 3.41 eV, a spread of 17% of r²SCAN's value.", "log₁₀ of the vacancies per host atom that would trap half of the guests": {"100 °C": {"r²SCAN": -45.5, "r²SCAN+rVV10": -47.7, "PBEsol": -46.7, "RPBE": -40.3}, "400 °C": {"r²SCAN": -25.7, "r²SCAN+rVV10": -27.0, "PBEsol": -26.4, "RPBE": -22.9}, "800 °C": {"r²SCAN": -16.6, "r²SCAN+rVV10": -17.4, "PBEsol": -17.0, "RPBE": -14.8}}, "in r²SCAN": {"form": "The guest is on a site of Al, 0.07 Å from its centre. An atom of Al (2.8 Å from the guest) stands on a site of Mo.", "guest's nearest atoms' distances, Å": {"Mo": [2.64, 2.64, 2.65, 2.69, 2.69, 2.7, 2.7, 2.7, 2.7, 2.77, 2.77], "Al": [2.76]}, "guest's Bader charge, e": -0.88, "guest's Bader volume, Å³": 12.2, "quanta of the guest's vibrations, meV": [25, 29, 29], "relaxation volume, Å³": -6.6, "strain energy of the fixed cell, eV": 0.02, "atoms around the guest (x y z from it, Å)": "Mo -2.34 1.23 0.03; Mo -2.34 -1.23 0.03; Mo -1.16 0.00 -2.38; Mo 0.06 -2.41 -1.20; Mo 0.06 2.41 -1.20; Mo 0.06 -2.39 1.25; Mo 0.06 2.39 1.25; Mo 1.29 0.00 -2.37; Mo -1.21 0.00 2.42; Al 1.30 0.00 2.44; Mo 2.48 1.23 0.05; Mo 2.48 -1.23 0.05"}}}, "run_times": ["a perfect crystal, relaxed in r²SCAN in VASP, 5 runs (1 to 12 atoms): 50 to 417 s each on 32 vCPUs (AMD EPYC, Intel Xeon).", "a perfect crystal, relaxed in PBEsol in VASP, 4 runs (1 to 12 atoms): 27 to 209 s each on 32 vCPUs (AMD EPYC, Intel Xeon).", "a perfect crystal, relaxed in RPBE in VASP, 4 runs (1 to 12 atoms): 27 to 324 s each on 32 vCPUs (AMD EPYC, Intel Xeon).", "a perfect crystal, relaxed in r²SCAN+rVV10 in VASP, 4 runs (1 to 12 atoms): 50 to 400 s each on 32 vCPUs (AMD EPYC, Intel Xeon).", "a reference gas, relaxed in r²SCAN in VASP, with its vibrations, 2 runs (2 to 8 atoms): 197 to 926 s each on 16 vCPUs (AMD EPYC).", "a reference gas, relaxed in PBEsol in VASP, with its vibrations, 2 runs (2 to 8 atoms): 195 to 347 s each on 16 vCPUs (AMD EPYC).", "a reference gas, relaxed in RPBE in VASP, with its vibrations, 2 runs (2 to 8 atoms): 90 to 338 s each on 16 vCPUs (AMD EPYC).", "a reference gas, relaxed in r²SCAN+rVV10 in VASP, with its vibrations, 2 runs (2 to 8 atoms): 550 to 2,376 s each on 16 vCPUs (AMD EPYC).", "single points in r²SCAN and r²SCAN+rVV10 in VASP, with Bader charges by critic2, and r²SCAN's levels on the fine mesh, 9 runs (127 to 129 atoms): 3,051 to 12,758 s each on 32 vCPUs (AMD EPYC, Intel Xeon).", "a PBEsol single point in VASP, on the coarse mesh, 9 runs (127 to 129 atoms): 1,488 to 3,867 s each on 16 vCPUs (AMD EPYC, Intel Xeon).", "a RPBE single point in VASP, on the coarse mesh, 9 runs (127 to 129 atoms): 1,434 to 3,428 s each on 16 vCPUs (AMD EPYC, Intel Xeon).", "a search for forms and paths with the learned potential PET-MAD-S 1.6, which only proposes structures (129 atoms): 2,365 s on 8 vCPUs (Intel Xeon).", "a search for forms and paths with the learned potential PET-OMat-S 1.0, which only proposes structures (129 atoms): 1,735 s on 8 vCPUs (AMD EPYC).", "the choice of the next runs, with any further paths from the learned potential PET-MAD-S 1.6, 7 runs: 2 to 383 s each on 4 vCPUs (AMD EPYC, Intel Xeon).", "a r²SCAN single point in VASP, to screen a proposed structure, 19 runs (127 to 129 atoms): 1,435 to 6,290 s each on 16 vCPUs (AMD EPYC, Intel Xeon).", "a r²SCAN relaxation in VASP, with the guest's force constants, 5 runs (128 to 129 atoms): 4,281 to 11,452 s each on 32 vCPUs (AMD EPYC).", "a r²SCAN search for a saddle in VASP, with the guest's force constants and a descent to its ends, 4 runs (129 atoms): 5,508 to 13,225 s each on 32 vCPUs (AMD EPYC, Intel Xeon).", "a r²SCAN search for a saddle in VASP, from an elastic band, with the guest's force constants and a descent to its ends (129 atoms): 46,488 s on 32 vCPUs (Intel Xeon).", "PBEsol single points in VASP, with and without spin, 4 runs (128 to 129 atoms): 2,488 to 6,111 s each on 16 vCPUs (Intel Xeon).", "a search for single sites' forms with the learned potential PET-MAD-S 1.6, which only proposes structures, 2 runs (127 atoms): 250 to 539 s each on 4 vCPUs (AMD EPYC).", "a search for single sites' forms with the learned potential PET-OMat-S 1.0, which only proposes structures, 2 runs (127 atoms): 155 to 179 s each on 4 vCPUs (AMD EPYC).", "a r²SCAN relaxation in VASP, 2 runs (127 atoms): 3,130 to 4,053 s each on 32 vCPUs (AMD EPYC, Intel Xeon).", "a search for the guest's forms at a vacancy with the learned potential PET-MAD-S 1.6, which only proposes structures, 4 runs (128 atoms): 281 to 488 s each on 8 vCPUs (AMD EPYC, Intel Xeon).", "a search for the guest's forms at a vacancy with the learned potential PET-OMat-S 1.0, which only proposes structures, 2 runs (128 atoms): 96 to 182 s each on 8 vCPUs (Intel Xeon)."]}